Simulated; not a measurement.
{"series": "Adsorption of the hydrides of group 15 on hydroxylated monoclinic HfO₂(-111), with 2.3 terminal OH, 2.3 bridging OH and 2.3 H₂O per nm²", "what_changes": "the element", "about": "These values are gathered from the members' own records, and the series may have further members that aren't given here. A pair of members is compared in the methods that have both. The methods disagree on it if two put it in opposite orders, each by more than any stated margin, and it's otherwise too close to tell if one is within that margin. Signs are counted likewise. A percentage is null where the mean size is within the margin. Agreement between methods doesn't show that they're right.", "quantities": [{"quantity": "adsorption energy, in eV", "methods_and_checks": ["Plane-wave PAW DFT, with one adsorbate in a periodic slab's cell. A learned potential proposed the poses, r²SCAN+rVV10 relaxed the best, and the other functionals took its lowest structure, which they relaxed again on metals and left as it was elsewhere, so another form may be lower in them. Each value is for the lowest structure found in which the adsorbate stays whole, counted from the clean slab and the free adsorbate, and is negative for binding. A member that reacted in every start, or in effect in its lowest structure, is missing. Reactions weren't searched for and no barrier was calculated, so a member with no remark on a lower product may be only metastable too. Members can also differ in their cell, as each one's coverage shows, and unlike surfaces in their slab's thickness and in how fully they're ended."], "members": [{"member": "NH3", "note": "0.8 per nm²; N bonded to the surface's Hf at 2.37 Å; its class is unchecked against measurements", "r²SCAN+rVV10": -1.2, "rev-vdW-DF2": -1.05, "RPBE-D3": -1.0, "HSE06-D3": -1.15, "ωB97M-V": -1.18}, {"member": "PH3", "note": "0.8 per nm²; P bonded to the surface's Hf at 2.87 Å; its class is unchecked against measurements", "r²SCAN+rVV10": -0.67, "rev-vdW-DF2": -0.56, "RPBE-D3": -0.54, "HSE06-D3": -0.74, "ωB97M-V": -0.64}, {"member": "AsH3", "note": "0.8 per nm²; As bonded to the surface's Hf at 3.01 Å; its class is unchecked against measurements", "r²SCAN+rVV10": -0.55, "rev-vdW-DF2": -0.43, "RPBE-D3": -0.45, "HSE06-D3": -0.67, "ωB97M-V": -0.56}], "agreement": {"margin": 0.05, "all methods": {"on_each_member's_sign": {"agree": 3, "disagree": 0}, "on_each_pair's_order": {"agree": 3, "disagree": 0}}, "rev-vdW-DF2 against r²SCAN+rVV10": {"on_each_member's_sign": {"agree": 3, "disagree": 0}, "on_each_pair's_order": {"agree": 3, "disagree": 0}, "mean_difference": 0.127, "mean_absolute_difference_as_percent_of_the_mean_size": 15.7, "mean_absolute_difference_in_changes_between_members_as_percent_of_their_mean_size": 6.2}, "RPBE-D3 against r²SCAN+rVV10": {"on_each_member's_sign": {"agree": 3, "disagree": 0}, "on_each_pair's_order": {"agree": 3, "disagree": 0}, "mean_difference": 0.143, "mean_absolute_difference_as_percent_of_the_mean_size": 17.8, "mean_absolute_difference_in_changes_between_members_as_percent_of_their_mean_size": 15.4}, "HSE06-D3 against r²SCAN+rVV10": {"on_each_member's_sign": {"agree": 3, "disagree": 0}, "on_each_pair's_order": {"agree": 3, "disagree": 0}, "mean_difference": -0.0467, "mean_absolute_difference_as_percent_of_the_mean_size": 9.9, "mean_absolute_difference_in_changes_between_members_as_percent_of_their_mean_size": 26.2}, "ωB97M-V against r²SCAN+rVV10": {"on_each_member's_sign": {"agree": 3, "disagree": 0}, "on_each_pair's_order": {"agree": 3, "disagree": 0}, "mean_difference": 0.0133, "mean_absolute_difference_as_percent_of_the_mean_size": 2.5, "mean_absolute_difference_in_changes_between_members_as_percent_of_their_mean_size": 6.2}}}]}